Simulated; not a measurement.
{"series": "Paramagnetic pairs with Si on a site of Al in wurtzite AlN, at the charge -1", "what_changes": "its partner (a small v is a vacancy)", "about": "These values are gathered from the members' own records, and the series may have further members that aren't given here. A pair of members is compared in the methods that have both. The methods disagree on it if two put it in opposite orders, each by more than any stated margin, and it's otherwise too close to tell if one is within that margin. Signs are counted likewise. A percentage is null where the mean size is within the margin. Agreement between methods doesn't show that they're right.", "quantities": [{"quantity": "the principal hyperfine coupling of ²⁷Al, for the shell and along the axis where it's largest in HSE06, in MHz", "methods_and_checks": ["These are calculated by DFT in VASP, in HSE06, a dielectric-dependent PBE0, r²SCAN and PBEsol, all at HSE06's static structure, with no spin–orbit coupling. Even in the hybrids, a small isotropic part can be off by tens of per cent or more for that reason, as each record's tests on radicals show. Each cell has one k-point. For the same spin density a coupling goes as 1/S. Against measured couplings, HSE06's median error in size was 7% for nuclei other than transition-metal guests' own, which passed our check, and 39% for those, which missed it: d³ and d⁵ ions were too small, and the d⁷ and d⁸ ions of Co, Ni and Cu too large."], "members": [{"member": "Ge_Al, S = 1/2", "note": "never the lowest charge", "HSE06": 19.8, "DD-PBE0": 20.0, "r²SCAN": 21.6, "PBEsol": 22.4}, {"member": "Hf_Al, S = 1/2", "note": "In PBEsol this coupling differs between the one k-point and a mesh by 10% of the larger.", "HSE06": 27.9, "DD-PBE0": 28.1, "r²SCAN": 29.3, "PBEsol": 29.6}, {"member": "N_i, S = 1/2", "note": "never the lowest charge. In PBEsol this coupling differs between the one k-point and a mesh by 21% of the larger.", "HSE06": 30.4, "DD-PBE0": 30.6, "r²SCAN": 31.7, "PBEsol": 36.4}, {"member": "O_N, S = 1/2", "HSE06": 98.5, "DD-PBE0": 98.8, "r²SCAN": 106.0, "PBEsol": 96.1}, {"member": "Ti_Al, S = 3/2", "note": "the PAW file's error in its metal's a is large. In PBEsol this coupling differs between the one k-point and a mesh by 12% of the larger.", "HSE06": 23.0, "DD-PBE0": 23.1, "r²SCAN": 21.9, "PBEsol": 22.5}, {"member": "v_Al, S = 1/2", "HSE06": -30.5, "DD-PBE0": -30.3, "r²SCAN": -29.9, "PBEsol": -22.0}, {"member": "v_N, S = 1/2", "HSE06": 351.0, "DD-PBE0": 351.0, "r²SCAN": 333.0, "PBEsol": 329.0}], "agreement": {"margin": 1.0, "all methods": {"on_each_member's_sign": {"agree": 7, "disagree": 0}, "on_each_pair's_order": {"agree": 20, "disagree": 0, "too_close_to_tell": 1}}, "DD-PBE0 against HSE06": {"on_each_member's_sign": {"agree": 7, "disagree": 0}, "on_each_pair's_order": {"agree": 21, "disagree": 0}, "mean_difference": 0.171, "mean_absolute_difference_as_percent_of_the_mean_size": 0.2, "mean_absolute_difference_in_changes_between_members_as_percent_of_their_mean_size": 0.1}, "r²SCAN against HSE06": {"on_each_member's_sign": {"agree": 7, "disagree": 0}, "on_each_pair's_order": {"agree": 20, "disagree": 0, "too_close_to_tell": 1}, "mean_difference": -0.929, "mean_absolute_difference_as_percent_of_the_mean_size": 5.5, "mean_absolute_difference_in_changes_between_members_as_percent_of_their_mean_size": 6.3}, "PBEsol against HSE06": {"on_each_member's_sign": {"agree": 7, "disagree": 0}, "on_each_pair's_order": {"agree": 20, "disagree": 0, "too_close_to_tell": 1}, "mean_difference": -0.871, "mean_absolute_difference_as_percent_of_the_mean_size": 7.5, "mean_absolute_difference_in_changes_between_members_as_percent_of_their_mean_size": 8.5}}}, {"quantity": "the principal hyperfine coupling of ¹⁴N, for the shell and along the axis where it's largest in HSE06, in MHz", "methods_and_checks": ["These are calculated by DFT in VASP, in HSE06, a dielectric-dependent PBE0, r²SCAN and PBEsol, all at HSE06's static structure, with no spin–orbit coupling. Even in the hybrids, a small isotropic part can be off by tens of per cent or more for that reason, as each record's tests on radicals show. Each cell has one k-point. For the same spin density a coupling goes as 1/S. Against measured couplings, HSE06's median error in size was 7% for nuclei other than transition-metal guests' own, which passed our check, and 39% for those, which missed it: d³ and d⁵ ions were too small, and the d⁷ and d⁸ ions of Co, Ni and Cu too large."], "members": [{"member": "Ge_Al, S = 1/2", "note": "never the lowest charge", "HSE06": 39.3, "DD-PBE0": 39.3, "r²SCAN": 41.7, "PBEsol": 36.4}, {"member": "Hf_Al, S = 1/2", "HSE06": 14.3, "DD-PBE0": 14.4, "r²SCAN": 15.5, "PBEsol": 14.6}, {"member": "N_i, S = 1/2", "note": "never the lowest charge", "HSE06": 52.0, "DD-PBE0": 52.0, "r²SCAN": 54.3, "PBEsol": 50.7}, {"member": "O_N, S = 1/2", "HSE06": 39.1, "DD-PBE0": 39.1, "r²SCAN": 40.6, "PBEsol": 37.4}, {"member": "Ti_Al, S = 3/2", "note": "the PAW file's error in its metal's a is large", "HSE06": 17.0, "DD-PBE0": 17.0, "r²SCAN": 17.4, "PBEsol": 15.9}, {"member": "v_Al, S = 1/2", "HSE06": 104.0, "DD-PBE0": 104.0, "r²SCAN": 121.0, "PBEsol": 73.8}, {"member": "v_N, S = 1/2", "HSE06": 31.0, "DD-PBE0": 30.9, "r²SCAN": 33.1, "PBEsol": 29.4}], "agreement": {"margin": 1.0, "all methods": {"on_each_member's_sign": {"agree": 7, "disagree": 0}, "on_each_pair's_order": {"agree": 20, "disagree": 0, "too_close_to_tell": 1}}, "DD-PBE0 against HSE06": {"on_each_member's_sign": {"agree": 7, "disagree": 0}, "on_each_pair's_order": {"agree": 20, "disagree": 0, "too_close_to_tell": 1}, "mean_difference": 0.0, "mean_absolute_difference_as_percent_of_the_mean_size": 0.1, "mean_absolute_difference_in_changes_between_members_as_percent_of_their_mean_size": 0.2}, "r²SCAN against HSE06": {"on_each_member's_sign": {"agree": 7, "disagree": 0}, "on_each_pair's_order": {"agree": 20, "disagree": 0, "too_close_to_tell": 1}, "mean_difference": 3.84, "mean_absolute_difference_as_percent_of_the_mean_size": 9.1, "mean_absolute_difference_in_changes_between_members_as_percent_of_their_mean_size": 15.3}, "PBEsol against HSE06": {"on_each_member's_sign": {"agree": 7, "disagree": 0}, "on_each_pair's_order": {"agree": 20, "disagree": 0, "too_close_to_tell": 1}, "mean_difference": -5.5, "mean_absolute_difference_as_percent_of_the_mean_size": 13.2, "mean_absolute_difference_in_changes_between_members_as_percent_of_their_mean_size": 27.5}}}]}